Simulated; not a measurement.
{"formula": "Sr13Y6F43", "space_group": "R3", "property": "orbital make-up of the electronic states", "method": {"name": "r²SCAN, with Löwdin's projections of the states", "program": "our DFT code", "known_error": "In our tests on 61 crystals, our DFT code and VASP agreed within 0.05 eV on a centre and 1 point on a share nine times in ten, but another choice of orbitals often changes a share by 10 to 60% of itself, and typically moves a centre by 0.1 eV, or by 0.3 for an early metal's d and 0.7 for a metal's p."}, "notes": ["Our DFT code projects the states on free atoms' orbitals, made orthogonal by Löwdin's method, and our own script averages over energy, so counts and shares are approximate.", "A shell's centre is the mean energy of the middle 80% of its filled states, over all its element's atoms, and its marks are the means around their 10% and 90% points. Its count includes its share of the bonds, so a formally empty shell has one too.", "What a shell has below the lowest energy that is counted, as in the 2s bands of N, O and F, is left out, so its count can be short.", "Energies are from the valence-band top, and states are counted down to −12 eV. A shell may have gaps between its marks, so its centre is a mean and needn't be a level. Weight in a distant band can pull a mark far out, and the centre too.", "The shares of the highest filled and the lowest empty state are means over any states that are degenerate with them. Those within 0.3 eV can differ, since a flatter band nearby can outweigh that state.", "The rest of the states lies in shells that aren't named, such as most elements' outer s, or in no orbital, as between the atoms. At the lowest empty state it is so large that the named shells are a poor description. Most metals' empty p shells aren't projected on, so their neighbours' counts and shares take in part of that weight.", "The empty d shell of Sr is projected on for the shares, and not for the counts.", "The d shells of Sr and Y are wide enough to take in part of the neighbours' states, so their weight in the filled states can be too high.", "The remaining notes are on the crystal's structure and ground state.", "r²SCAN can choose the wrong magnetic order, or give one to a crystal that really has none."], "caution": "The crystal's structure or ground state is in some doubt; see the notes after the results.", "structure": {"cell": {"a": 17.498, "c": 9.975}, "sites": [["Sr", "3a", 0, 0, 0], ["Sr", "9b", 0.0323, 0.765, 0.3233], ["Sr", "9b", 0.0691, 0.5059, 0.6485], ["Sr", "9b", 0.0983, 0.399, 0.3056], ["Sr", "9b", 0.1728, 0.7694, 0.6467], ["Y", "9b", 0.0162, 0.8738, 0.6584], ["Y", "9b", 0.1398, 0.0158, 0.3057], ["F", "3a", 0, 0, 0.3846], ["F", "9b", 0.0139, 0.9017, 0.218], ["F", "9b", 0.0179, 0.8791, 0.8925], ["F", "9b", 0.0297, 0.7535, 0.5759], ["F", "9b", 0.0379, 0.7546, 0.0683], ["F", "9b", 0.0707, 0.5014, 0.8965], ["F", "9b", 0.0708, 0.518, 0.3991], ["F", "9b", 0.0798, 0.1859, 0.4763], ["F", "9b", 0.087, 0.3828, 0.5592], ["F", "9b", 0.0893, 0.3925, 0.0521], ["F", "9b", 0.1158, 0.014, 0.7244], ["F", "9b", 0.1454, 0.0185, 0.0711], ["F", "9b", 0.1674, 0.7646, 0.3997], ["F", "9b", 0.1854, 0.7793, 0.8976], ["F", "9b", 0.1855, 0.1089, 0.4806]], "relaxed_in": "r²SCAN", "starting_structure": "a guess, made by putting other elements into another crystal's structure, and relaxing or resizing it with learned potentials"}, "values": {"filled_shells": {"Y 4d": {"electrons_per_atom": 1.0, "centre_eV": -8.66, "lower_mark_eV": -9.5, "upper_mark_eV": -3.5}, "F 2p": {"electrons_per_atom": 5.7, "centre_eV": -7.97, "lower_mark_eV": -9.1, "upper_mark_eV": -7.1}}, "shares_within_0.3_eV_of_the_valence_band_top_percent": {"Y 4d": 62, "F 2p": 9, "Sr 4d": 2, "the rest": 27}, "shares_within_0.3_eV_of_the_conduction_band_bottom_percent": {"Y 4d": 59, "F 2p": 7, "Sr 4d": 3, "the rest": 31}, "shares_of_the_highest_filled_state_percent": {"Y 4d": 65, "F 2p": 9, "Sr 4d": 3, "the rest": 23}, "shares_of_the_lowest_empty_state_percent": {"Y 4d": 39, "F 2p": 4, "Sr 4d": 2, "the rest": 55}, "other_spins_edge_below_the_valence_band_top_eV": 6.47, "other_spins_edge_above_the_conduction_band_bottom_eV": 0.7, "top_and_bottom_have_opposite_spins": true}, "ground_state": {"method": "r²SCAN", "program": "our DFT code", "energy_above_hull_meV_per_atom": 14, "magnetic_order": "ferromagnetic", "kind_of_order_is_decided_in_this_method": false}, "notes_on_the_results": {"notes": ["The remaining notes are on the crystal's structure and ground state.", "The crystal's relaxation moved far from the starting structure.", "The magnetic order is undecided, since no order with opposed spins was tried.", "Where a spin is spread over several atoms, as here, the gap in r²SCAN was typically about half of HSE06's in our tests."]}, "run_times": {"this_property": ["Our DFT code, r²SCAN single point with density of states, 2 runs (62 atoms, 4×4×4 k-mesh, 7×7×7 k-mesh for the density of states, spin-polarised): 23 min each on 16 vCPUs (AMD EPYC).", "Of these, the runs added for the analysis of the shells (methods run: r²SCAN) used 6.2 vCPU-hours.", "Of these, the runs added for the analysis of the band edges (methods run: r²SCAN) used 6.2 vCPU-hours.", "A calculation may also rest on runs that weren't added for it."]}}